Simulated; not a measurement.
{"material": "Fddd RuGa₂(111) on I-42m Cu₂CdSiTe₄(103)", "family": "junctions of semiconductors and insulators", "design": {"substrate": "Cu2CdSiTe4", "film": "RuGa2", "fit": 1}, "method": "One abrupt interface between two stoichiometric slabs in vacuum, at 0 K, with the film strained to the substrate. Indices are on the axes of each space group's standard setting. Each crystal was relaxed beforehand in r²SCAN+rVV10 in VASP. The learned potential PET-MAD ranked its faces and endings, and with D3 chose the arrangement, and but for magnetic metals and some other magnets set the film's thinning and inner displacements and each slab's far face, which DFT holds as they are. r²SCAN+rVV10 in our DFT code (PAW, 480 eV, dipole correction) relaxed up to 6 Å on each side of the interface, and the same atoms of each slab alone, for up to three pairs of endings. The values are those of the pair with the highest work of separation less the cost of its two cuts, which is the potential's less what the bare slabs gain in DFT. Band edges are those of the unstrained bulk crystals in HSE06, plus any spin–orbit shift from r²SCAN in VASP, lined up by the atoms' potentials in each slab's middle, and followed to the interface along any field there.", "check_against_measurements": {"summary": "The valence offsets were compared with published measurements on 103 pairs, whatever face was measured, and the conduction offsets on 40, many of them derived from measured gaps. They were 0.91 and 0.93 eV off (root mean square). Half of the valence offsets were within 0.38 eV, but 19 missed by over 1 eV, and the worst by 3.9 eV. Sorted afterwards, those with a face that is said to be made neutral by a partly filled plane, or with a warning of a field, did no better than predicting no change, and those with a gap of over 6 eV were about 1.2 eV off. The work and the dipole are unchecked. About a fifth of the library was added after this comparison: most of its magnets, ordered alloys and semimetals, every crystal of over 24 atoms, and those with Pr, Nd or a noble gas.", "properties": {"valence offset": {"bar": "missed, with a mean error in a change of 0.92 eV, against a bar of 0.35 and 1.76 for predicting no change", "least_change_taken_as_resolved": "0.95 eV"}, "conduction offset": {"bar": "missed, with a mean error in a change of 0.70 eV, against a bar of 0.35 and 1.42 for predicting no change", "least_change_taken_as_resolved": "0.95 eV"}}}, "known_limit": "Our DFT code often warns that a k-mesh, which is shifted off Γ, lacks the crystal's symmetry. For 107 bulk crystals with that warning, the HSE06 gaps were within 0.1 eV of VASP's. Its effect on the slabs is untested.", "warnings": ["Nothing tests how far the two crystals would react in time, or whether this interface could be grown. Other faces, endings or oxygen contents can give very different values."], "caution": "Some of these results are doubtful; see the notes after them.", "substrate": {"formula": "Cu2CdSiTe4", "space_group": "I-42m", "lattice_lengths_A": [6.119, 6.119, 11.788], "face": "(103)", "cells_in_the_ending": 1, "outer_planes_before_relaxing": "Te, Si at 0.6 Å, CuTe at 1.3 Å, Te at 1.8 Å", "on_the_relaxed_bare_face": "each element's outermost atom lies at a depth of 0.0 Å for Te, 1.2 Å for Si, 2.0 Å for Cu and 2.1 Å for Cd", "hse06_gap_eV": 1.14, "r2scan_rvv10_gap_without_spin_orbit_coupling_eV": 0.75, "spin_orbit_coupling_included": true, "bare_ionisation_energy_eV": 5.13, "bare_electron_affinity_eV": 3.99}, "film": {"formula": "RuGa2", "space_group": "Fddd", "lattice_lengths_A": [4.714, 8.158, 8.668], "face": "(111)", "cells_in_the_ending": 1, "outer_planes_before_relaxing": "Ga, RuGa at 1.1 Å, RuGa at 2.3 Å", "on_the_relaxed_bare_face": "each element's outermost atom lies at a depth of 0.0 Å for Ga and 1.0 Å for Ru", "note": "The lattice lengths are the unstrained crystal's, and the bare levels the strained film's.", "hse06_gap_eV": 0.59, "r2scan_rvv10_gap_without_spin_orbit_coupling_eV": 0.28, "spin_orbit_coupling_included": true, "bare_ionisation_energy_eV": 4.28, "bare_electron_affinity_eV": 3.69}, "fit": "3 cells of RuGa₂(111) on 1 of Cu₂CdSiTe₄(103), with [01-1] along [010], in 66.8 Å² and 164 atoms; the film is strained by +3.6% and −4.9% in the plane and +0.5% along its normal", "values": {"valence_offset_eV": 0.83, "conduction_offset_eV": 0.28, "work_of_separation_J_per_m2": 1.24, "shortest_distance_across_A": 2.33, "interface_dipole_eV": -0.02, "alignment": "staggered (type II), with the lower conduction edge in Cu₂CdSiTe₄ and the higher valence edge in RuGa₂"}, "standard_errors": {"work_of_separation_J_per_m2": 0.02, "valence_offset_eV": 0.04, "conduction_offset_eV": 0.04, "interface_dipole_eV": 0.05, "shortest_distance_across_A": 0.05}, "definitions": {"valence_offset_eV": "The film's valence edge less the substrate's.", "conduction_offset_eV": "The film's conduction edge less the substrate's.", "work_of_separation_J_per_m2": "The energy to part the interface into two relaxed slabs, with the film still strained.", "shortest_distance_across_A": "The shortest distance between an atom of the substrate and one of the film.", "interface_dipole_eV": "How far joining raises the film's levels against the substrate's, from where a common vacuum level puts them.", "standard_errors": "Rough allowances for tied endings, a field in a slab, charge in r²SCAN's bands or a semimetal's gap on the k-mesh. They aren't statistical, and leave out the method's own error."}, "search": ["the learned potential PET-MAD, with D3's dispersion, relaxed 64 placings of 2 pairs of endings, and has a work of separation of 1.25 J/m² for this one", "Cu₂CdSiTe₄ ends, before relaxing and in one cell of its face, in Te, Si at 0.6 Å, CuTe at 1.3 Å, Te at 1.8 Å", "RuGa₂ ends, before relaxing and in one cell of its face, in Ga, RuGa at 1.1 Å, RuGa at 2.3 Å"], "other_endings": ["in the same DFT with Cu₂CdSiTe₄ ending in Cu, Te at 0.4 Å, Cd at 0.8 Å, Te at 1.3 Å, which ranks 0.04 J/m² behind: valence offset +0.91 eV, conduction offset +0.36 eV, dipole −0.11 eV and work of separation 1.21 J/m², with a bare ionisation energy of 5.31 eV for Cu₂CdSiTe₄ and Ga–Cu nearest across (its joined cell's furthest atom, of Cd, moved 2.12 Å; less sure, for charge in r²SCAN's own bands, states deep in a bare slab's gap, a rearranged joined cell and a rearranged bare slab)", "another pair of endings ties with the first, in this ranking or in the potential's alone, so its values could have come first"], "bonding": "shortest distance across 2.33 Å (Ru–Si, the film's atom first); contacts within 1.17 times their covalent radii and 0.7 Å of both atoms' shortest: Ru–Si 1.5 per nm² at 2.33 Å, Ga–Cu 3.0 per nm² at 2.39–2.74 Å, Ga–Te 4.5 per nm² at 2.61–2.69 Å, Ru–Te 1.5 per nm² at 2.77 Å, Ru–Cu 1.5 per nm² at 2.82 Å", "structure": {"cell_A": [[6.119, 0.0, 0.0], [-3.06, 10.908, 0.0], [0.0, 0.0, 60.48]], "symbols": "Cu Te Cd Te Cu Te Si Te Cu Te Cd Te Cu Te Si Te Cu Te Cd Te Cu Te Si Te Cu Te Cd Te Cu Te Si Te Cu Te Cd Te Cu Te Si Te Cu Te Cd Te Cu Te Si Te Cu Te Cd Te Cu Te Si Te Ga Ga Ru Ru Ga Ga Ga Ga Ru Ru Ga Ga Ga Ga Ru Ru Ga Ga Ga Ga Ru Ru Ga Ga Ga Ga Ru Ru Ga Ga Ga Ga Ru Ru Ga Ga Ga Ga Ru Ru Ga Ga Ga Ga Ru Ru Ga Ga Ga Ga Ru Ru Ga Ga Ga Ga Ru Ru Ga Ga Ga Ga Ru Ru Ga Ga Ga Ga Ru Ru Ga Ga Ga Ga Ru Ru Ga Ga Ga Ga Ru Ru Ga Ga Ga Ga Ru Ru Ga Ga Ga Ga Ru Ru Ga Ga Ga Ga Ru Ru Ga Ga Ga Ga Ru Ru Ga Ga", "substrate_atoms": 56, "positions_from_the_learned_potential_A": [[3.16, 0.31, 8.63], [1.86, 9.74, 7.84], [0.61, 7.43, 8.97], [2.08, 5.23, 8.25], [0.48, 4.1, 9.71], [1.2, 1.51, 9.41], [3.13, 10.19, 9.97], [-1.68, 8.06, 10.53], [2.78, 5.99, 10.58], [4.63, 4.17, 11.22], [3.06, 1.82, 11.56], [1.65, 10.47, 12.05], [-0.02, 8.55, 12.41], [1.41, 6.44, 12.71], [-0.0, 4.4, 13.26], [1.4, 2.36, 13.84], [-0.0, 0.24, 14.09], [-1.4, 9.23, 14.47], [3.06, 6.98, 14.91], [4.71, 4.73, 15.36], [3.06, 2.81, 15.74], [4.46, 0.69, 15.99], [-0.0, 9.55, 16.57], [1.4, 7.51, 17.15], [-0.0, 5.39, 17.39], [1.65, 3.47, 17.78], [-0.0, 1.22, 18.22], [-1.4, 9.88, 18.67], [3.06, 7.96, 19.05], [4.46, 5.84, 19.29], [3.06, 3.79, 19.87], [4.46, 1.75, 20.45], [-0.0, 10.54, 20.7], [1.65, 8.62, 21.08], [-0.0, 6.37, 21.53], [1.65, 4.12, 21.97], [-0.0, 2.2, 22.35], [1.4, 0.08, 22.6], [3.06, 8.94, 23.18], [-1.65, 6.9, 23.76], [3.06, 4.78, 24.01], [4.71, 2.86, 24.39], [2.97, 0.68, 24.9], [1.56, 9.3, 25.17], [-0.02, 7.33, 25.72], [1.46, 5.24, 25.96], [0.06, 3.19, 26.46], [1.46, 1.23, 27.25], [3.01, 10.11, 27.08], [-1.64, 8.12, 27.55], [3.27, 5.69, 28.21], [4.81, 3.38, 28.58], [3.12, 1.58, 29.51], [1.04, 10.23, 28.81], [-0.79, 8.61, 29.99], [0.88, 6.48, 29.74], [2.18, 0.35, 52.64], [5.25, 0.05, 52.16], [0.48, 2.03, 51.65], [3.48, 1.25, 50.55], [-1.73, 10.79, 50.33], [1.58, 2.76, 49.51], [5.55, 1.43, 49.14], [2.59, 0.58, 48.21], [-2.53, 10.1, 47.88], [0.57, 2.07, 46.96], [4.65, 0.67, 46.68], [-1.38, 10.8, 45.75], [2.63, 2.18, 45.43], [-0.34, 1.4, 44.49], [0.67, 10.9, 44.21], [-2.35, 10.17, 43.25], [1.74, 1.49, 42.97], [4.88, 0.72, 42.04], [-0.28, 10.28, 41.72], [2.86, 9.5, 40.78], [0.82, 0.82, 40.5], [3.92, 0.09, 39.54], [-1.18, 9.59, 39.26], [1.97, 1.54, 38.33], [5.98, 0.19, 38.0], [-0.06, 10.32, 37.07], [-2.1, 8.92, 36.79], [1.0, 0.9, 35.87], [2.02, 10.4, 35.54], [-0.93, 9.53, 34.61], [3.01, 0.95, 34.3], [0.15, 0.21, 33.34], [1.12, 2.43, 33.21], [-1.9, 8.98, 32.01], [2.29, 0.2, 31.66], [2.29, 10.45, 31.08], [-0.88, 3.98, 52.64], [2.19, 3.68, 52.16], [3.54, 5.66, 51.65], [0.42, 4.88, 50.55], [4.39, 3.52, 50.33], [-1.48, 6.39, 49.51], [2.49, 5.07, 49.14], [-0.47, 4.22, 48.21], [3.59, 2.82, 47.88], [3.63, 5.71, 46.96], [1.59, 4.3, 46.68], [4.74, 3.53, 45.75], [-0.43, 5.81, 45.43], [2.71, 5.03, 44.49], [0.67, 3.63, 44.21], [3.77, 2.9, 43.25], [-1.32, 5.13, 42.97], [1.82, 4.35, 42.04], [-0.28, 3.0, 41.72], [2.86, 2.22, 40.78], [3.88, 4.46, 40.5], [0.86, 3.73, 39.54], [4.94, 2.32, 39.26], [-1.09, 5.18, 38.33], [2.92, 3.83, 38.0], [-0.06, 3.05, 37.07], [4.02, 1.65, 36.79], [4.05, 4.55, 35.87], [2.01, 3.15, 35.52], [5.14, 2.3, 34.62], [-0.12, 4.59, 34.21], [3.24, 3.86, 33.31], [4.08, 6.14, 33.23], [4.13, 1.67, 32.2], [-0.51, 3.44, 31.47], [2.27, 3.21, 31.04], [2.18, 7.62, 52.64], [-0.87, 7.32, 52.16], [0.48, 9.3, 51.65], [3.48, 8.52, 50.55], [1.33, 7.16, 50.33], [1.58, 10.03, 49.51], [-0.57, 8.7, 49.14], [2.59, 7.86, 48.21], [0.53, 6.46, 47.88], [0.57, 9.35, 46.96], [-1.47, 7.94, 46.68], [1.68, 7.16, 45.75], [2.63, 9.45, 45.43], [-0.34, 8.67, 44.49], [3.73, 7.27, 44.21], [0.71, 6.54, 43.25], [1.74, 8.77, 42.97], [-1.24, 7.99, 42.04], [2.78, 6.64, 41.72], [-0.2, 5.86, 40.78], [0.82, 8.09, 40.5], [3.92, 7.36, 39.54], [1.88, 5.96, 39.26], [1.97, 8.82, 38.33], [-0.14, 7.47, 38.0], [3.0, 6.69, 37.07], [0.96, 5.28, 36.79], [1.0, 8.18, 35.89], [-1.0, 6.77, 35.5], [1.98, 5.96, 34.59], [3.02, 8.25, 34.33], [0.02, 7.47, 33.05], [1.12, 9.67, 33.18], [1.07, 5.25, 32.12], [2.27, 7.52, 31.82], [-1.68, 6.03, 30.83]], "relaxed_positions_A": [[3.16, 0.31, 8.63], [1.86, 9.74, 7.84], [0.61, 7.43, 8.97], [2.08, 5.23, 8.25], [0.48, 4.1, 9.71], [1.2, 1.51, 9.41], [3.13, 10.19, 9.97], [-1.68, 8.06, 10.53], [2.78, 5.99, 10.58], [4.63, 4.17, 11.22], [3.06, 1.82, 11.56], [1.65, 10.47, 12.05], [-0.02, 8.55, 12.41], [1.41, 6.44, 12.71], [0.0, 4.4, 13.26], [1.4, 2.36, 13.84], [0.0, 0.24, 14.09], [-1.4, 9.23, 14.47], [3.06, 6.98, 14.91], [4.71, 4.73, 15.36], [3.06, 2.81, 15.74], [4.46, 0.69, 15.99], [0.0, 9.55, 16.57], [1.4, 7.51, 17.15], [0.0, 5.39, 17.39], [1.65, 3.47, 17.78], [0.0, 1.22, 18.22], [-1.4, 9.88, 18.67], [3.06, 7.96, 19.05], [4.46, 5.84, 19.29], [3.06, 3.79, 19.87], [4.46, 1.75, 20.45], [0.0, 10.54, 20.7], [1.65, 8.62, 21.08], [0.0, 6.37, 21.53], [1.65, 4.12, 21.97], [0.0, 2.2, 22.35], [1.4, 0.08, 22.6], [3.06, 8.94, 23.18], [-1.65, 6.9, 23.76], [3.06, 4.78, 24.01], [4.71, 2.86, 24.39], [2.94, 0.7, 24.92], [1.57, 9.34, 25.19], [-0.07, 7.43, 25.7], [1.34, 5.28, 25.82], [-0.01, 3.23, 26.48], [1.43, 1.29, 27.28], [3.06, 10.1, 27.1], [-1.58, 8.13, 27.65], [3.2, 5.72, 27.85], [4.71, 3.51, 28.62], [3.2, 1.59, 29.6], [1.1, 10.28, 28.84], [-0.68, 8.66, 30.09], [1.05, 6.51, 29.74], [2.21, 0.28, 52.7], [5.27, -0.02, 52.22], [0.5, 1.95, 51.71], [3.51, 1.18, 50.61], [-1.71, 10.72, 50.4], [1.61, 2.68, 49.58], [5.58, 1.36, 49.2], [2.61, 0.51, 48.27], [-2.5, 10.02, 47.95], [0.59, 2.0, 47.02], [4.67, 0.6, 46.74], [-1.36, 10.73, 45.81], [2.66, 2.11, 45.49], [-0.32, 1.33, 44.55], [0.7, 10.83, 44.27], [-2.32, 10.1, 43.31], [1.76, 1.42, 43.03], [4.91, 0.65, 42.1], [-0.26, 10.21, 41.78], [2.88, 9.42, 40.84], [0.84, 0.75, 40.56], [3.94, 0.02, 39.6], [-1.16, 9.52, 39.32], [1.99, 1.47, 38.39], [6.0, 0.12, 38.07], [-0.04, 10.25, 37.13], [-2.08, 8.85, 36.85], [1.03, 0.83, 35.91], [2.03, 10.35, 35.61], [-0.89, 9.49, 34.68], [3.05, 0.91, 34.38], [0.2, 0.14, 33.43], [1.16, 2.39, 33.27], [-1.85, 8.96, 32.08], [2.31, 0.19, 31.78], [2.32, 10.38, 31.14], [-0.85, 3.91, 52.7], [2.21, 3.61, 52.22], [3.56, 5.59, 51.71], [0.45, 4.81, 50.61], [4.41, 3.45, 50.4], [-1.45, 6.32, 49.58], [2.52, 4.99, 49.2], [-0.45, 4.15, 48.27], [3.62, 2.75, 47.95], [3.65, 5.64, 47.02], [1.61, 4.23, 46.74], [4.76, 3.46, 45.81], [-0.4, 5.74, 45.49], [2.74, 4.96, 44.55], [0.7, 3.56, 44.27], [3.8, 2.83, 43.31], [-1.3, 5.06, 43.03], [1.85, 4.28, 42.1], [-0.26, 2.93, 41.78], [2.88, 2.15, 40.84], [3.9, 4.39, 40.56], [0.88, 3.65, 39.6], [4.96, 2.25, 39.32], [-1.07, 5.11, 38.39], [2.94, 3.76, 38.07], [-0.04, 2.98, 37.13], [4.04, 1.58, 36.85], [4.08, 4.49, 35.89], [2.03, 3.1, 35.59], [5.2, 2.23, 34.71], [-0.06, 4.54, 34.28], [3.34, 3.78, 33.41], [4.09, 6.11, 33.26], [4.2, 1.61, 32.24], [-0.37, 3.29, 31.51], [2.38, 3.2, 31.16], [2.21, 7.55, 52.7], [-0.85, 7.25, 52.22], [0.5, 9.23, 51.71], [3.51, 8.45, 50.61], [1.35, 7.09, 50.4], [1.61, 9.96, 49.58], [-0.54, 8.63, 49.2], [2.61, 7.78, 48.27], [0.56, 6.39, 47.95], [0.59, 9.27, 47.02], [-1.44, 7.87, 46.74], [1.7, 7.09, 45.81], [2.66, 9.38, 45.49], [-0.32, 8.6, 44.55], [3.76, 7.2, 44.27], [0.74, 6.46, 43.31], [1.76, 8.7, 43.03], [-1.21, 7.92, 42.1], [2.8, 6.57, 41.78], [-0.18, 5.79, 40.84], [0.84, 8.02, 40.56], [3.94, 7.29, 39.6], [1.9, 5.89, 39.32], [1.99, 8.74, 38.39], [-0.12, 7.4, 38.07], [3.02, 6.61, 37.13], [0.98, 5.21, 36.85], [1.03, 8.1, 35.92], [-1.0, 6.73, 35.58], [2.03, 5.9, 34.67], [3.05, 8.23, 34.39], [0.09, 7.43, 33.22], [1.16, 9.65, 33.22], [1.14, 5.18, 32.16], [2.33, 7.47, 31.9], [-1.14, 5.83, 31.09]], "largest_force_eV_per_A": 0.047}, "notes_on_the_results": {"warnings": ["Alone, the slab of RuGa₂ has states deep in its gap, as a face that isn't fully reconstructed does. Its bare levels, the dipole and the work may therefore be far from a real surface's, and so may the line-up where the crystals hardly bond."]}, "run_times": ["structure search with the learned potential PET-MAD and D3 (164 atoms): 558 s on 16 vCPUs (AMD EPYC).", "r²SCAN+rVV10 potentials and edges of a bulk crystal in our DFT code, 2 runs (6 to 8 atoms): 5 to 8 s each on 16 vCPUs (AMD EPYC).", "HSE06 band edges of a bulk crystal in our DFT code, 2 runs (6 to 8 atoms): 15 to 21 s each on 16 vCPUs (AMD EPYC).", "r²SCAN+rVV10 relaxation of a slab in our DFT code, 5 runs (56 to 164 atoms): 118 to 3,542 s each on 16 vCPUs (Intel Xeon).", "r²SCAN+rVV10 single point of a slab in our DFT code, 5 runs (56 to 164 atoms): 49 to 955 s each on 16 vCPUs (AMD EPYC, Intel Xeon)."]}